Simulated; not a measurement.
{"material": "P-3m1 GeSb₄Te₇(0001) on Pmc2₁ AlInN₂(010) [wurtzite (10-10)]", "family": "junctions of semiconductors and insulators", "design": {"substrate": "AlInN2", "film": "GeSb4Te7", "fit": 1}, "method": "Our DFT code. r²SCAN+rVV10 with PAW at 480 eV and a dipole correction, on two stoichiometric slabs that meet at one interface, in vacuum. A metal's slab is about 12 Å thick, and another's about 18 to 22 Å, or less in the densest crystals. The learned potential PET-MAD, with D3, thins the strained film, relaxes each slab's far face, and searches the placings of a few stored endings. It moves a magnetic metal, and some other magnets, only as a whole, and those thin as a usual metal does. For up to three pairs of endings, DFT then relaxes up to 6 Å on each side of the interface, with the rest of the film rigid, and the same atoms of each slab alone. The values are those of the pair with the highest work of separation less the cost of its two cuts, which is the potential's less what the bare slabs gain in DFT. Band edges are the unstrained bulk crystals' in HSE06, plus spin–orbit shifts from r²SCAN in VASP where an element is as heavy as Cu (in a magnet, only with Se, Br, Te or I). They are lined up by the atoms' potentials in each slab's middle, and followed to the interface along any field there. Where a metal's carriers enter r²SCAN's own bands, they are read just behind the relaxed atoms. The crystals were relaxed once beforehand in VASP's r²SCAN+rVV10, and PET-MAD ranked their faces.", "check_against_measurements": {"summary": "The valence offsets were compared with published measurements on 103 pairs, whatever face was measured, and the conduction offsets on 40, many of them derived from measured gaps. They were 0.91 and 0.93 eV off (root mean square). Half of the valence offsets were within 0.38 eV, but 19 missed by over 1 eV, and the worst by 3.9 eV. Sorted afterwards, those with a face that is said to be made neutral by a partly filled plane, or with a warning of a field, did no better than predicting no change, and those with a gap of over 6 eV were about 1.2 eV off. The work and the dipole are unchecked. About a fifth of the library was added after this comparison: most of its magnets, ordered alloys and semimetals, every crystal of over 24 atoms, and those with Pr, Nd or a noble gas.", "properties": {"valence offset": {"bar": "missed, with a mean error in a change of 0.92 eV, against a bar of 0.35 and 1.76 for predicting no change", "least_change_taken_as_resolved": "0.95 eV"}, "conduction offset": {"bar": "missed, with a mean error in a change of 0.70 eV, against a bar of 0.35 and 1.42 for predicting no change", "least_change_taken_as_resolved": "0.95 eV"}}}, "no_result": "The band edges of bulk GeSb₄Te₇ couldn't be calculated, so no DFT was run on the interface. The electrons did not reach self-consistency.", "run_times": ["r²SCAN+rVV10 potentials and edges of a bulk crystal in our DFT code, 2 runs (8 to 12 atoms): 5 to 17 s each on 16 vCPUs (AMD EPYC).", "HSE06 band edges of a bulk crystal in our DFT code, 2 runs (8 to 12 atoms): 9 to 36 s each on 16 vCPUs (AMD EPYC).", "structure search with the learned potential PET-MAD and D3 (276 atoms): 824 s on 16 vCPUs (AMD EPYC)."]}